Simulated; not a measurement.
{"property": "nucleation of a metal on a surface: a small cluster, flat against heaped", "metal": "Cu", "atoms": 2, "substrate": "bare hexagonal La₂O₃(0001)", "series": ["Cu clusters on bare hexagonal La₂O₃(0001), by the number of atoms", "Clusters of 2 atoms on bare hexagonal La₂O₃(0001), by the metal", "Clusters of 2 Cu atoms, by the substrate"], "slab": "The slab was cut from the bulk crystal, with 2 layers of five planes, of which the lowest is held. Its back is bare and relaxed. Its cell has 90 atoms.", "method": "Plane-wave PAW DFT, with a dipole correction, a 2×2 k-mesh and 0.03 eV of Gaussian smearing, from which the energies are extrapolated to none. r²SCAN+rVV10 (cutoff 570 eV) chose the structures. PBEsol (510 eV) and rev-vdW-DF2 (510 eV) relaxed those again wherever they give a value, with no wider search. All are on r²SCAN+rVV10's lattice. HSE06+D3(BJ) (510 eV) gives single points on r²SCAN+rVV10's structures. In the DFT code each final energy had a search for lower electronic states with collinear spins, which doesn't try every magnetic order. There is no spin–orbit, zero-point or thermal term, and no vibrations were calculated. The free atom is in each method's lowest state, which needn't be the real atom's.", "search": "The learned potentials PET-MAD-S v1.6.0 and PET-OMat-S v1.0.0 (with D3) and a third one relaxed 350 random, grown and altered starts, and any that split or came within 4.3 Å of its periodic image was dropped. r²SCAN+rVV10 at 450 eV on a 1×1 k-mesh shifted off Γ began to relax 14 of their low structures, and went on with 5, of which 3 had the full settings. A potential also chose some of the relaxations' steps, but every structure here ends on DFT's own forces (at most 0.06 eV/Å, or 0.08 in the other relaxed methods).", "definitions": "A cluster is heaped if an atom sits on top of others, or stands over 1.2 Å above one and clearly further from the slab, so an upright one counts. Any other is called flat, and can be tilted, puckered or even three-dimensional. Either may be a saddle. One under which a bond of the slab has parted counts apart, as reacted. Reactions, alloying and defects weren't searched for. But for their difference, the energies are of the lower of flat and heaped, and a positive binding is a gain.", "known_errors": "This method missed our own marks against measurements. In r²SCAN+rVV10, dimers' binding on metals had a median error of 47% (0.09 eV; always guessing the measured median gives 34%), too strong in 6 of 14, with the right sign in 10 of 11 changes over 0.1 eV. Lone atoms' binding, nearly all on metals, had a median error of 26% (0.53 eV; always guessing the measured median gives 15%), too strong in 21 of 26, with the right sign in 48 of 62 changes over 0.1 eV. Whether the flat cluster of six is the lower gave the observed wetting in 50 of 59 pairs, and wrongly said 'wets' in 9 and 'does not wet' in 0, while guessing that metals alone are wetted gets 50. No nitride, silica or passivated face was among these. A search of twice the effort from another seed, on 25 random pairs of this sort, ended over 0.1 eV lower for 8 of 129 structures and as much higher for 1 (by at most 1.2 eV, or 11% of that one's binding against free atoms). It found 6 forms that the first hadn't, and missed 3. With a denser mesh (and a metal one layer thicker) or a wider sheet, the binding per atom of 12 clusters of four against free atoms moved by at most 0.09 eV (2%). Heaped less flat moved by at most 0.11 eV (10% of its mean size), but for one case whose new search missed the lowest heap, by 2.0 eV.", "energies_eV": {"heaped less flat, for the whole cluster (positive if flat is lower)": {"r²SCAN+rVV10": 0.32, "PBEsol": 0.29, "rev-vdW-DF2": 0.12, "HSE06+D3(BJ)": 0.09}, "binding per atom, against lone adatoms": {"r²SCAN+rVV10": 0.84, "PBEsol": 0.98, "rev-vdW-DF2": 0.86, "HSE06+D3(BJ)": 0.77}, "binding of the last atom, against a lone adatom": {"r²SCAN+rVV10": 1.69, "PBEsol": 1.95, "rev-vdW-DF2": 1.71, "HSE06+D3(BJ)": 1.55}, "energy per atom over the bulk metal": {"r²SCAN+rVV10": 1.89, "PBEsol": 1.85, "rev-vdW-DF2": 1.66}, "binding per atom, against free atoms": {"r²SCAN+rVV10": 2.24, "PBEsol": 2.22, "rev-vdW-DF2": 1.94, "HSE06+D3(BJ)": 1.88}}, "agreement_on_the_sign": {"heaped less flat, for the whole cluster (positive if flat is lower)": "all 4 methods agree", "binding per atom, against lone adatoms": "all 4 methods agree"}, "structures_in_r²SCAN+rVV10": {"surface_cell_ang": [[11.79, 0.0], [-5.89, 10.21]], "flat": {"shape": "a line", "raised_atoms": 0, "distances_between_neighbours_ang": [2.22], "each_atom's_nearest_in_the_slab_ang": ["O 1.94", "O 1.94"], "heights_over_the_clean_slab's_highest_atom_but_H_ang": [1.78, 1.78], "largest_move_of_a_slab_atom_but_H_ang": 0.23, "bader_charge_e": -0.03, "atoms'_Hirshfeld_moments_muB": [0.0, 0.0], "moment_of_the_cell_muB": 0.0, "highest_filled_and_lowest_empty_level_on_the_mesh_from_the_vacuum_eV": [-4.27, -2.31], "binding_within_the_cluster_lifted_off_and_frozen_eV": 2.25, "binding_of_that_frozen_cluster_to_the_slab_eV": 2.24, "distance_to_its_periodic_image_ang": 9.6, "atoms_from_its_middle_ang": ["Cu 1.11 0.00 0.00", "Cu -1.11 0.00 0.00"], "nearest_slab_atoms_ang": ["O -2.13 -0.27 -1.62", "O 2.13 -0.27 -1.62", "La 0.00 -1.43 -2.39", "La -1.99 2.00 -2.37", "La 1.99 2.00 -2.37"]}, "heaped": {"shape": "a line", "raised_atoms": 1, "distances_between_neighbours_ang": [2.2], "each_atom's_nearest_in_the_slab_ang": ["La 3.77", "O 1.85"], "heights_over_the_clean_slab's_highest_atom_but_H_ang": [3.18, 1.83], "largest_move_of_a_slab_atom_but_H_ang": 0.21, "bader_charge_e": -0.06, "atoms'_Hirshfeld_moments_muB": [0.0, 0.0], "moment_of_the_cell_muB": 0.0, "highest_filled_and_lowest_empty_level_on_the_mesh_from_the_vacuum_eV": [-4.58, -2.04], "binding_within_the_cluster_lifted_off_and_frozen_eV": 2.26, "binding_of_that_frozen_cluster_to_the_slab_eV": 1.91, "distance_to_its_periodic_image_ang": 10.4, "atoms_from_its_middle_ang": ["Cu -0.75 -0.44 0.68", "Cu 0.75 0.44 -0.68"], "nearest_slab_atoms_ang": ["O 1.45 0.84 -2.34", "La -0.66 -0.38 -3.09"]}}, "states_in_HSE06+D3(BJ)": {"flat": {"moment_of_the_cell_muB": 0.0, "highest_filled_and_lowest_empty_level_on_the_mesh_from_the_vacuum_eV": [-4.42, -1.95]}, "heaped": {"moment_of_the_cell_muB": 0.0, "highest_filled_and_lowest_empty_level_on_the_mesh_from_the_vacuum_eV": [-5.06, -1.7]}, "clean slab": {"band_edges_from_the_vacuum_on_a_3x3_mesh_through_Gamma_eV": [-6.39, -1.05]}, "D3's_part_of_heaped_less_flat_which_can_jump_with_coordination_eV": 0.13}, "lone_adatom": {"binding_against_the_free_atom_eV": {"r²SCAN+rVV10": 1.4, "PBEsol": 1.25, "rev-vdW-DF2": 1.08, "HSE06+D3(BJ)": 1.11}, "in_r²SCAN+rVV10": {"each_atom's_nearest_in_the_slab_ang": ["O 1.87"], "heights_over_the_clean_slab's_highest_atom_but_H_ang": [1.88], "largest_move_of_a_slab_atom_but_H_ang": 0.09, "bader_charge_e": -0.08, "atoms'_Hirshfeld_moments_muB": [0.8], "moment_of_the_cell_muB": 1.0, "highest_filled_and_lowest_empty_level_on_the_mesh_from_the_vacuum_eV": [-4.04, -2.59]}}, "free_atom's_unpaired_electrons": {"r²SCAN+rVV10": 1.0, "PBEsol": 1.0, "rev-vdW-DF2": 1.0, "HSE06+D3(BJ)": 1.0}, "bulk_metal_cohesive_energy_eV": {"r²SCAN+rVV10": 4.14, "PBEsol": 4.08, "rev-vdW-DF2": 3.6}, "clean_slab_in_r²SCAN+rVV10": {"band_edges_from_the_vacuum_on_a_3x3_mesh_through_Gamma_eV": [-5.77, -1.35]}, "run_times": ["relaxations with a learned potential, and not DFT, 6 runs (91 to 92 atoms): 1 to 7 s each on one shared H100.", "search for a cluster's structures on the learned potential PET-MAD-S v1.6.0, 2 runs (91 to 92 atoms): 188 to 343 s each on 8 vCPUs (Intel Xeon).", "search for a cluster's structures on the learned potential PET-OMat-S v1.0.0, 2 runs (91 to 92 atoms): 118 to 257 s each on 8 vCPUs (AMD EPYC, Intel Xeon).", "r²SCAN+rVV10 points of a first look at a cluster, in the DFT code, 7 runs (91 to 92 atoms): 147 to 348 s each on 8 vCPUs (AMD EPYC 9755, Intel Xeon).", "r²SCAN+rVV10 points of a first look at a cluster (first steps chosen on PET-MAD-S v1.6.0, corrected to them), in the DFT code, 6 runs (91 to 92 atoms): 213 to 391 s each on 8 vCPUs (AMD EPYC 9755, Intel Xeon).", "r²SCAN+rVV10 points of a first look at a cluster (first steps chosen on PET-OMat-S v1.0.0, corrected to them), in the DFT code, 8 runs (91 to 92 atoms): 190 to 632 s each on 8 vCPUs (AMD EPYC 9755, Intel Xeon).", "r²SCAN+rVV10 points that relax a cluster (first steps chosen on PET-MAD-S v1.6.0, corrected to them), in the DFT code, 3 runs (91 to 92 atoms): 107 to 1,999 s each on 8 vCPUs (AMD EPYC 9755).", "r²SCAN+rVV10 points that relax a cluster (first steps chosen on PET-OMat-S v1.0.0, corrected to them), in the DFT code, 3 runs (91 to 92 atoms): 87 to 447 s each on 8 vCPUs (AMD EPYC 9755, Intel Xeon).", "r²SCAN+rVV10 points that relax a cluster, in the DFT code, 2 runs (91 to 92 atoms): 151 to 180 s each on 8 vCPUs (AMD EPYC 9755, Intel Xeon).", "r²SCAN+rVV10 points that relax a cluster, with the search for lower states (first steps chosen on PET-MAD-S v1.6.0, corrected to them), in the DFT code, 2 runs (92 atoms): 1,003 to 1,221 s each on 16 vCPUs (Intel Xeon).", "r²SCAN+rVV10 points that relax a cluster, with the search for lower states, in the DFT code, 2 runs (91 to 92 atoms): 510 to 1,545 s each on 16 vCPUs (AMD EPYC, Intel Xeon 6975P-C).", "PBEsol points that relax a cluster, with the search for lower states (first steps chosen on PET-MAD-S v1.6.0, corrected to them), in the DFT code, 2 runs (92 atoms): 194 to 343 s each on 16 vCPUs (AMD EPYC, Intel Xeon).", "rev-vdW-DF2 points that relax a cluster, with the search for lower states (first steps chosen on PET-MAD-S v1.6.0, corrected to them), in the DFT code, 2 runs (92 atoms): 286 to 404 s each on 16 vCPUs (Intel Xeon, Intel Xeon 6975P-C).", "HSE06+D3(BJ) single point of a cluster on its slab, with the search for lower states, in the DFT code, 3 runs (91 to 92 atoms): 2,820 to 3,306 s each on 32 vCPUs (AMD EPYC 9755).", "r²SCAN+rVV10 single points of a cluster lifted off its slab, with the search for lower states, in the DFT code, 2 runs (2 atoms): 53 to 63 s each on 8 vCPUs (Intel Xeon).", "r²SCAN+rVV10 relaxation of a clean slab (90 atoms): 714 s on 16 vCPUs (AMD EPYC 9755).", "test of whether clusters break a slab's bonds, on the learned potential PET-MAD-S v1.6.0 (94 atoms): 173 s on 4 vCPUs (AMD EPYC).", "test of whether clusters break a slab's bonds, on the learned potential PET-OMat-S v1.0.0 (94 atoms): 118 s on 4 vCPUs (AMD EPYC).", "drawing of a cluster's random starts, 14 runs (91 to 96 atoms): 2 to 3 s each on 4 vCPUs (AMD EPYC).", "r²SCAN+rVV10 points that relax a cluster, with the search for lower states (first steps chosen on PET-OMat-S v1.0.0, corrected to them), in the DFT code (91 atoms): 330 s on 16 vCPUs (AMD EPYC).", "PBEsol relaxation of a clean slab, 2 runs (90 atoms): 69 to 171 s each on 16 vCPUs (AMD EPYC, Intel Xeon).", "PBEsol points that relax a cluster, with the search for lower states (first steps chosen on PET-OMat-S v1.0.0, corrected to them), in the DFT code (91 atoms): 644 s on 16 vCPUs (Intel Xeon).", "rev-vdW-DF2 relaxation of a clean slab, 2 runs (90 atoms): 69 to 225 s each on 16 vCPUs (AMD EPYC, Intel Xeon).", "rev-vdW-DF2 points that relax a cluster, with the search for lower states (first steps chosen on PET-OMat-S v1.0.0, corrected to them), in the DFT code (91 atoms): 280 s on 16 vCPUs (AMD EPYC).", "r²SCAN+rVV10 single point of a clean slab, with the search for lower states, in the DFT code (90 atoms): 337 s on 16 vCPUs (Intel Xeon).", "r²SCAN+rVV10 states of a free atom in the DFT code (1 atoms): 40 s on 8 vCPUs (AMD EPYC).", "r²SCAN+rVV10 relaxation of a bulk metal in the DFT code (1 atoms): 10 s on 8 vCPUs (AMD EPYC).", "r²SCAN+rVV10 single point of a clean slab, for its band edges, in the DFT code (90 atoms): 15 s on 32 vCPUs (Intel Xeon).", "PBEsol single point of a clean slab, with the search for lower states, in the DFT code (90 atoms): 238 s on 16 vCPUs (Intel Xeon Platinum 8488C).", "PBEsol states of a free atom in the DFT code (1 atoms): 11 s on 8 vCPUs (AMD EPYC).", "PBEsol relaxation of a bulk metal in the DFT code (1 atoms): 8 s on 8 vCPUs (AMD EPYC).", "rev-vdW-DF2 single point of a clean slab, with the search for lower states, in the DFT code (90 atoms): 215 s on 16 vCPUs (AMD EPYC).", "rev-vdW-DF2 states of a free atom in the DFT code (1 atoms): 20 s on 8 vCPUs (AMD EPYC).", "rev-vdW-DF2 relaxation of a bulk metal in the DFT code (1 atoms): 8 s on 8 vCPUs (AMD EPYC).", "HSE06+D3(BJ) single point of a clean slab, with the search for lower states, in the DFT code (90 atoms): 2,450 s on 32 vCPUs (AMD EPYC 9755).", "HSE06+D3(BJ) states of a free atom in the DFT code (1 atoms): 29 s on 8 vCPUs (AMD EPYC).", "HSE06+D3(BJ) single point of a clean slab, for its band edges, in the DFT code (90 atoms): 307 s on 32 vCPUs (AMD EPYC 9755)."]}